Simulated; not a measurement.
{"series": "Adsorption of GaMe3 on monoclinic ZrO₂(001)", "what_changes": "how the surface is ended", "about": "These values are gathered from the members' own records, and the series may have further members that aren't given here. A pair of members is compared in the methods that have both. The methods disagree on it if two put it in opposite orders, each by more than any stated margin, and it's otherwise too close to tell if one is within that margin. Signs are counted likewise. A percentage is null where the mean size is within the margin. Agreement between methods doesn't show that they're right.", "quantities": [{"quantity": "adsorption energy, in eV", "methods_and_checks": ["Plane-wave PAW DFT, with one adsorbate in a periodic slab's cell. A learned potential proposed the poses, r²SCAN+rVV10 relaxed the best, and the other functionals took its lowest structure, which they relaxed again on metals and left as it was elsewhere, so another form may be lower in them. Each value is for the lowest structure found in which the adsorbate stays whole, counted from the clean slab and the free adsorbate, and is negative for binding. A member that reacted in every start, or in effect in its lowest structure, is missing. Reactions weren't searched for and no barrier was calculated, so a member with no remark on a lower product may be only metastable too. Members can also differ in their cell, as each one's coverage shows, and unlike surfaces in their slab's thickness and in how fully they're ended."], "members": [{"member": "bare monoclinic ZrO₂(001)", "note": "0.9 per nm²; C bonded to the surface's Zr at 2.59 Å; counted from a metastable form of the clean slab; its class is unchecked against measurements", "r²SCAN+rVV10": -1.61, "rev-vdW-DF2": -1.21, "RPBE-D3": -1.08, "HSE06-D3": -1.72, "ωB97M-V": -1.61}, {"member": "fluorinated monoclinic ZrO₂(001), with 7.5 bridging F per nm²", "note": "0.9 per nm²; C bonded to the surface's Zr at 2.60 Å; its class is unchecked against measurements", "r²SCAN+rVV10": -1.06, "rev-vdW-DF2": -0.75, "RPBE-D3": -0.63, "HSE06-D3": -1.13, "ωB97M-V": -1.06}, {"member": "hydroxylated monoclinic ZrO₂(001), with 7.5 bridging OH per nm²", "note": "0.9 per nm²; Ga bonded to the surface's O at 2.06 Å; its class is unchecked against measurements", "r²SCAN+rVV10": -1.14, "rev-vdW-DF2": -0.84, "RPBE-D3": -0.83, "HSE06-D3": -1.21, "ωB97M-V": -1.16}], "agreement": {"margin": 0.05, "all methods": {"on_each_member's_sign": {"agree": 3, "disagree": 0}, "on_each_pair's_order": {"agree": 3, "disagree": 0}}, "rev-vdW-DF2 against r²SCAN+rVV10": {"on_each_member's_sign": {"agree": 3, "disagree": 0}, "on_each_pair's_order": {"agree": 3, "disagree": 0}, "mean_difference": 0.337, "mean_absolute_difference_as_percent_of_the_mean_size": 26.5, "mean_absolute_difference_in_changes_between_members_as_percent_of_their_mean_size": 18.2}, "RPBE-D3 against r²SCAN+rVV10": {"on_each_member's_sign": {"agree": 3, "disagree": 0}, "on_each_pair's_order": {"agree": 3, "disagree": 0}, "mean_difference": 0.423, "mean_absolute_difference_as_percent_of_the_mean_size": 33.3, "mean_absolute_difference_in_changes_between_members_as_percent_of_their_mean_size": 40.0}, "HSE06-D3 against r²SCAN+rVV10": {"on_each_member's_sign": {"agree": 3, "disagree": 0}, "on_each_pair's_order": {"agree": 3, "disagree": 0}, "mean_difference": -0.0833, "mean_absolute_difference_as_percent_of_the_mean_size": 6.6, "mean_absolute_difference_in_changes_between_members_as_percent_of_their_mean_size": 7.3}, "ωB97M-V against r²SCAN+rVV10": {"on_each_member's_sign": {"agree": 3, "disagree": 0}, "on_each_pair's_order": {"agree": 3, "disagree": 0}, "mean_difference": -0.00667, "mean_absolute_difference_as_percent_of_the_mean_size": 0.5, "mean_absolute_difference_in_changes_between_members_as_percent_of_their_mean_size": 3.6}}}]}